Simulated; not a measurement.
{"formula": "RaS2O7", "space_group": "P-1", "property": "Bader charges", "method": {"name": "r²SCAN, with Bader's analysis of the density", "program": "our DFT code", "known_error": "In our tests on over 100 crystals, our DFT code's and VASP's mean charges of an element differed by 0.01 e in the median, and by about 0.3 e at most, in perchlorates, where our DFT code's match a calculation with all the electrons."}, "notes": ["Sites are numbered by element in the order of the structure's list, and are given only where an element's atoms differ by 0.05 e or more.", "A Bader charge is not an oxidation state: in a salt it's usually smaller, and in an alloy it also counts how the atoms share the space.", "Our own script averages the atoms' charges, and gives any maximum of the density on a bond between two like atoms of a non-metal or metalloid to those atoms.", "The values leave out spin–orbit coupling.", "The remaining notes are on the crystal's structure and ground state.", "Nearly all the compounds of Ra from which the hull is built are copies of like elements' compounds, so a missing competing phase is likelier than usual.", "The gap in r²SCAN is typically 20 to 30% too narrow, by our tests."], "caution": "The crystal's structure or ground state is in some doubt; see the notes after the results.", "structure": {"cell": {"a": 5.525, "b": 6.952, "c": 9.794, "alpha": 66.94, "beta": 75.45, "gamma": 67.56}, "sites": [["Ra", "1a", 0, 0, 0], ["Ra", "1g", 0, 0.5, 0.5], ["S", "2i", 0.3353, 0.3091, 0.1615], ["S", "2i", 0.3959, 0.8628, 0.3485], ["O", "2i", 0.1459, 0.5038, 0.1916], ["O", "2i", 0.2111, 0.8328, 0.2816], ["O", "2i", 0.3376, 0.1784, 0.7293], ["O", "2i", 0.3923, 0.7042, 0.8568], ["O", "2i", 0.29, 1.1202, 0.3336], ["O", "2i", 0.3869, 0.7466, 0.5082], ["O", "2i", 0.2723, 0.2381, 0.0586]], "relaxed_in": "r²SCAN", "starting_structure": "a guess, made by putting other elements into another crystal's structure, with its cell estimated from like compounds, by learned potentials and a fit to DFT's volumes"}, "values": {"mean_charges_e": {"Ra": 1.79, "S": 3.97, "O": -1.39}, "charges_of_unlike_sites_e": {"S1": 3.92, "S2": 4.01, "O1": -1.41, "O2": -1.43, "O3": -1.43, "O4": -1.39, "O5": -1.26, "O6": -1.41, "O7": -1.4}, "mean_basin_volumes_Å3": {"Ra": 28.5, "S": 3.8, "O": 16.9}}, "ground_state": {"method": "r²SCAN", "program": "our DFT code", "energy_above_hull_meV_per_atom": 0, "magnetic_order": "none"}, "notes_on_the_results": {"notes": ["The basins leave out 3% of the cell, where the density is under 0.001 electrons per bohr³.", "The remaining notes are on the crystal's structure and ground state.", "The crystal's relaxation moved far from the starting structure."]}, "run_times": {"this_property": ["Our DFT code, r²SCAN single point with Bader charges (20 atoms, 140 k-points): 31 s on 16 vCPUs (Intel Xeon)."]}}